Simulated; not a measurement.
{"material": "P4₁2₁2 SiO₂(001) on Fd-3m C(100)", "family": "junctions of semiconductors and insulators", "design": {"substrate": "C", "film": "SiO2 P4_12_12", "fit": 1}, "method": "One abrupt interface between two stoichiometric slabs in vacuum, at 0 K, with the film strained to the substrate. Indices are on the axes of each space group's standard setting. Each crystal was relaxed beforehand in r²SCAN+rVV10 in VASP. The learned potential PET-MAD ranked its faces and endings, and with D3 chose the arrangement, and but for magnetic metals and some other magnets set the film's thinning and inner displacements and each slab's far face, which DFT holds as they are. r²SCAN+rVV10 in our DFT code (PAW, 480 eV, dipole correction) relaxed up to 6 Å on each side of the interface, and the same atoms of each slab alone, for up to three pairs of endings. The values are those of the pair with the highest work of separation less the cost of its two cuts, which is the potential's less what the bare slabs gain in DFT. Band edges are those of the unstrained bulk crystals in HSE06, plus any spin–orbit shift from r²SCAN in VASP, lined up by the atoms' potentials in each slab's middle, and followed to the interface along any field there.", "check_against_measurements": {"summary": "The valence offsets were compared with published measurements on 103 pairs, whatever face was measured, and the conduction offsets on 40, many of them derived from measured gaps. They were 0.91 and 0.93 eV off (root mean square). Half of the valence offsets were within 0.38 eV, but 19 missed by over 1 eV, and the worst by 3.9 eV. Sorted afterwards, those with a face that is said to be made neutral by a partly filled plane, or with a warning of a field, did no better than predicting no change, and those with a gap of over 6 eV were about 1.2 eV off. The work and the dipole are unchecked. About a fifth of the library was added after this comparison: most of its magnets, ordered alloys and semimetals, every crystal of over 24 atoms, and those with Pr, Nd or a noble gas.", "properties": {"valence offset": {"bar": "missed, with a mean error in a change of 0.92 eV, against a bar of 0.35 and 1.76 for predicting no change", "least_change_taken_as_resolved": "0.95 eV"}, "conduction offset": {"bar": "missed, with a mean error in a change of 0.70 eV, against a bar of 0.35 and 1.42 for predicting no change", "least_change_taken_as_resolved": "0.95 eV"}}}, "known_limit": "Our DFT code often warns that a k-mesh, which is shifted off Γ, lacks the crystal's symmetry. For 107 bulk crystals with that warning, the HSE06 gaps were within 0.1 eV of VASP's. Its effect on the slabs is untested.", "warnings": ["Nothing tests how far the two crystals would react in time, or whether this interface could be grown. Other faces, endings or oxygen contents can give very different values."], "caution": "Some of these results are doubtful; see the notes after them.", "substrate": {"formula": "C", "space_group": "Fd-3m", "lattice_lengths_A": [3.559, 3.559, 3.559], "face": "(100)", "cells_in_the_ending": 1, "outer_planes_before_relaxing": "C, C at 0.9 Å, C at 1.8 Å, C at 2.7 Å", "hse06_gap_eV": 5.3, "r2scan_rvv10_gap_without_spin_orbit_coupling_eV": 4.34, "spin_orbit_coupling_included": false, "bare_ionisation_energy_eV": 6.68, "bare_electron_affinity_eV": 1.37}, "film": {"formula": "SiO2", "space_group": "P4_12_12", "lattice_lengths_A": [4.954, 4.954, 6.855], "face": "(001)", "cells_in_the_ending": 1, "outer_planes_before_relaxing": "O, Si at 0.4 Å, O at 0.9 Å, O at 1.7 Å", "on_the_relaxed_bare_face": "each element's outermost atom lies at a depth of 0.0 Å for O and 0.7 Å for Si", "note": "The lattice lengths are the unstrained crystal's, and the bare levels the strained film's.", "hse06_gap_eV": 7.56, "r2scan_rvv10_gap_without_spin_orbit_coupling_eV": 6.27, "spin_orbit_coupling_included": false, "bare_ionisation_energy_eV": 10.73, "bare_electron_affinity_eV": 3.18}, "fit": "1 cell of SiO₂(001) on 4 of C(100), with [010] along [011], in 25.3 Å² and 105 atoms; the film is strained by +1.6% and +1.6% in the plane and −0.9% along its normal", "values": {"valence_offset_eV": -2.91, "conduction_offset_eV": -0.66, "work_of_separation_J_per_m2": 3.28, "shortest_distance_across_A": 1.4, "interface_dipole_eV": 1.15, "alignment": "staggered (type II), with the lower conduction edge in SiO₂ and the higher valence edge in C"}, "standard_errors": {"work_of_separation_J_per_m2": 0.02, "valence_offset_eV": 0.01, "conduction_offset_eV": 0.01, "interface_dipole_eV": 0.16}, "definitions": {"valence_offset_eV": "The film's valence edge less the substrate's.", "conduction_offset_eV": "The film's conduction edge less the substrate's.", "work_of_separation_J_per_m2": "The energy to part the interface into two relaxed slabs, with the film still strained.", "shortest_distance_across_A": "The shortest distance between an atom of the substrate and one of the film.", "interface_dipole_eV": "How far joining raises the film's levels against the substrate's, from where a common vacuum level puts them.", "standard_errors": "Rough allowances for tied endings, a field in a slab, charge in r²SCAN's bands or a semimetal's gap on the k-mesh. They aren't statistical, and leave out the method's own error."}, "search": ["the learned potential PET-MAD, with D3's dispersion, relaxed 32 placings of 2 pairs of endings, and has a work of separation of 2.94 J/m² for this one", "C ends, before relaxing and in one cell of its face, in C, C at 0.9 Å, C at 1.8 Å, C at 2.7 Å", "SiO₂ ends, before relaxing and in one cell of its face, in O, Si at 0.4 Å, O at 0.9 Å, O at 1.7 Å", "the far face of C, away from the interface, is capped with hydrogen, which the count of atoms includes", "SiO₂ is chiral, and the search may have laid it in either hand"], "other_endings": ["in the same DFT with SiO₂ ending in O, Si at 1.3 Å, O at 1.7 Å, O at 2.5 Å, which ranks 0.02 J/m² behind: valence offset −2.89 eV, conduction offset −0.64 eV, dipole +1.46 eV and work of separation 3.32 J/m², with a bare ionisation energy of 11.03 eV for SiO₂ and O–C nearest across (its joined cell's furthest atom, of O, moved 1.37 Å; less sure, for states deep in a bare slab's gap, a rearranged joined cell and a rearranged bare slab)", "another pair of endings ties with the first, in this ranking or in the potential's alone, so its values could have come first"], "bonding": "shortest distance across 1.40 Å (O–C, the film's atom first); contacts within 1.17 times their covalent radii and 0.7 Å of both atoms' shortest: O–C 3.9 per nm² at 1.40 Å, Si–C 3.9 per nm² at 1.90 Å", "structure": {"cell_A": [[5.033, 0.0, 0.0], [0.0, 5.033, 0.0], [0.0, 0.0, 48.0]], "symbols": "C C C C C C C C C C C C C C C C H H C C C C C C C C C C C C C C C C H H C C C C C C C C C C C C C C C C H H C C C C C C C C C C C C C C C C H H O Si O O Si O O Si O O Si O O Si O O Si O O Si O O Si O O Si O O Si O O Si O", "substrate_atoms": 72, "positions_from_the_learned_potential_A": [[0.15, 1.26, 8.31], [5.03, 0.0, 9.15], [1.26, 0.0, 10.05], [1.26, 1.26, 10.93], [5.03, 1.26, 11.82], [0.0, 0.0, 12.7], [1.26, 0.0, 13.59], [1.26, 1.26, 14.48], [0.0, 1.26, 15.37], [0.0, 0.0, 16.26], [1.26, 0.0, 17.15], [1.26, 1.26, 18.05], [0.0, 1.26, 18.89], [0.0, 5.0, 19.72], [1.17, 5.01, 20.73], [0.68, 1.26, 21.37], [4.79, 1.26, 7.3], [1.15, 1.26, 8.06], [0.15, 3.78, 8.31], [5.03, 2.52, 9.15], [1.26, 2.52, 10.05], [1.26, 3.77, 10.93], [5.03, 3.77, 11.82], [0.0, 2.52, 12.7], [1.26, 2.52, 13.59], [1.26, 3.77, 14.48], [0.0, 3.77, 15.37], [0.0, 2.52, 16.26], [1.26, 2.52, 17.15], [1.27, 3.77, 18.03], [0.0, 3.78, 18.86], [5.03, 2.55, 19.72], [1.17, 2.53, 20.73], [0.85, 3.77, 21.6], [4.79, 3.78, 7.3], [1.15, 3.77, 8.06], [2.66, 1.26, 8.31], [2.51, 0.0, 9.15], [3.77, 0.0, 10.05], [3.78, 1.26, 10.93], [2.52, 1.26, 11.82], [2.52, 0.0, 12.7], [3.77, 0.0, 13.59], [3.77, 1.26, 14.48], [2.52, 1.26, 15.37], [2.52, 0.0, 16.26], [3.77, 0.0, 17.15], [3.77, 1.26, 18.05], [2.52, 1.26, 18.99], [2.52, 0.0, 19.92], [3.87, 5.02, 20.72], [4.34, 1.26, 21.39], [2.27, 1.26, 7.3], [3.67, 1.26, 8.06], [2.66, 3.78, 8.31], [2.51, 2.52, 9.15], [3.77, 2.52, 10.05], [3.78, 3.77, 10.93], [2.52, 3.77, 11.82], [2.52, 2.52, 12.7], [3.77, 2.52, 13.59], [3.77, 3.77, 14.48], [2.52, 3.77, 15.37], [2.52, 2.52, 16.26], [3.77, 2.52, 17.15], [3.76, 3.77, 18.03], [2.52, 3.77, 18.98], [2.51, 2.52, 19.91], [3.86, 2.53, 20.73], [4.18, 3.78, 21.57], [2.27, 3.78, 7.3], [3.67, 3.77, 8.06], [4.21, 3.36, 40.7], [3.88, 2.09, 39.95], [2.43, 1.45, 39.76], [4.9, 1.23, 39.06], [1.4, 1.07, 38.57], [1.59, 4.57, 38.1], [1.68, 2.06, 37.32], [1.89, 3.59, 36.85], [3.43, 3.78, 36.4], [0.91, 3.9, 35.61], [4.41, 4.11, 35.16], [4.21, 0.61, 34.7], [4.09, 3.12, 33.92], [3.89, 1.59, 33.46], [2.35, 1.38, 33.0], [4.87, 1.27, 32.22], [1.37, 1.06, 31.76], [1.57, 4.56, 31.3], [1.69, 2.04, 30.52], [1.89, 3.58, 30.06], [3.43, 3.78, 29.61], [0.91, 3.9, 28.82], [4.41, 4.11, 28.36], [4.23, 0.6, 27.89], [4.08, 3.12, 27.12], [3.9, 1.59, 26.66], [2.38, 1.34, 26.19], [4.89, 1.31, 25.41], [1.39, 1.13, 24.94], [1.55, 4.68, 24.34], [1.76, 2.15, 23.75], [1.92, 3.64, 23.17], [3.52, 3.83, 22.8]], "relaxed_positions_A": [[0.15, 1.26, 8.31], [5.03, 0.0, 9.15], [1.26, 0.0, 10.05], [1.26, 1.26, 10.93], [5.03, 1.26, 11.82], [0.0, 0.0, 12.7], [1.26, 0.0, 13.59], [1.26, 1.26, 14.48], [0.0, 1.26, 15.37], [0.0, 0.0, 16.26], [1.26, 0.0, 17.15], [1.27, 1.26, 18.05], [-0.0, 1.26, 18.89], [0.0, 5.0, 19.72], [1.17, 5.01, 20.75], [0.68, 1.26, 21.39], [4.79, 1.26, 7.3], [1.15, 1.26, 8.06], [0.15, 3.78, 8.31], [5.03, 2.52, 9.15], [1.26, 2.52, 10.05], [1.26, 3.77, 10.93], [5.03, 3.77, 11.82], [0.0, 2.52, 12.7], [1.26, 2.52, 13.59], [1.26, 3.77, 14.48], [0.0, 3.77, 15.37], [0.0, 2.52, 16.26], [1.26, 2.52, 17.15], [1.27, 3.77, 18.04], [0.0, 3.77, 18.86], [5.03, 2.55, 19.72], [1.16, 2.53, 20.74], [0.85, 3.77, 21.61], [4.79, 3.78, 7.3], [1.15, 3.77, 8.06], [2.66, 1.26, 8.31], [2.51, 0.0, 9.15], [3.77, 0.0, 10.05], [3.78, 1.26, 10.93], [2.52, 1.26, 11.82], [2.52, 0.0, 12.7], [3.77, 0.0, 13.59], [3.77, 1.26, 14.48], [2.52, 1.26, 15.37], [2.52, 0.0, 16.26], [3.77, 0.0, 17.15], [3.77, 1.26, 18.05], [2.52, 1.26, 19.0], [2.52, -0.0, 19.93], [3.87, 5.02, 20.73], [4.34, 1.26, 21.42], [2.27, 1.26, 7.3], [3.67, 1.26, 8.06], [2.66, 3.78, 8.31], [2.51, 2.52, 9.15], [3.77, 2.52, 10.05], [3.78, 3.77, 10.93], [2.52, 3.77, 11.82], [2.52, 2.52, 12.7], [3.77, 2.52, 13.59], [3.77, 3.77, 14.48], [2.52, 3.77, 15.37], [2.52, 2.52, 16.26], [3.77, 2.52, 17.15], [3.76, 3.77, 18.04], [2.52, 3.77, 18.99], [2.52, 2.52, 19.93], [3.87, 2.53, 20.74], [4.19, 3.78, 21.58], [2.27, 3.78, 7.3], [3.67, 3.77, 8.06], [4.2, 3.37, 40.69], [3.87, 2.1, 39.94], [2.41, 1.46, 39.75], [4.89, 1.24, 39.05], [1.39, 1.08, 38.56], [1.58, 4.59, 38.08], [1.67, 2.07, 37.31], [1.88, 3.6, 36.84], [3.42, 3.79, 36.39], [0.9, 3.91, 35.6], [4.4, 4.12, 35.14], [4.2, 0.62, 34.68], [4.07, 3.14, 33.9], [3.87, 1.6, 33.44], [2.34, 1.4, 32.99], [4.85, 1.28, 32.2], [1.36, 1.07, 31.75], [1.55, 4.57, 31.29], [1.68, 2.05, 30.5], [1.88, 3.59, 30.05], [3.42, 3.8, 29.59], [0.9, 3.91, 28.81], [4.4, 4.12, 28.35], [4.22, 0.62, 27.89], [4.06, 3.14, 27.11], [3.88, 1.6, 26.65], [2.35, 1.36, 26.2], [4.87, 1.31, 25.41], [1.37, 1.13, 24.94], [1.55, 4.67, 24.36], [1.74, 2.16, 23.76], [1.91, 3.65, 23.18], [3.51, 3.83, 22.81]], "largest_force_eV_per_A": 0.092}, "notes_on_the_results": {"warnings": ["Alone, the slab of C has states deep in its gap, as a face that isn't fully reconstructed does. Its bare levels, the dipole and the work may therefore be far from a real surface's, and so may the line-up where the crystals hardly bond."]}, "run_times": ["structure search with the learned potential PET-MAD and D3 (105 atoms): 418 s on 16 vCPUs (Intel Xeon).", "r²SCAN+rVV10 potentials and edges of a bulk crystal in our DFT code, 2 runs (2 to 12 atoms): 4 to 7 s each on 16 vCPUs (AMD EPYC).", "HSE06 band edges of a bulk crystal in our DFT code, 2 runs (2 to 12 atoms): 4 to 8 s each on 16 vCPUs (AMD EPYC).", "r²SCAN+rVV10 relaxation of a slab in our DFT code, 5 runs (33 to 105 atoms): 26 to 382 s each on 16 vCPUs (AMD EPYC, Intel Xeon).", "r²SCAN+rVV10 single point of a slab in our DFT code, 5 runs (33 to 105 atoms): 8 to 29 s each on 16 vCPUs (AMD EPYC)."]}